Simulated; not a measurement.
{"property": "how strain changes a point defect's energies", "host": "rutile GeO2", "formula": "GeO2", "defect": "Ga on a site of Ge paired with Ga on a site of Ge", "symbol": "Ga_Ge–Ga_Ge", "method": "Plane-wave PAW DFT, in a supercell of 144 sites with one k-point away from Γ, Gaussian smearing of 0.01 eV and no symmetry, at 0 K and without vibrations, dispersion or spin–orbit coupling. Each charge starts from its own lowest site, structure and spin, which a search of many sites, rebonded shapes and random moves had found in r²SCAN and HSE06, without strain and with an older build. HSE06 relaxed the atoms to 0.005 eV/Å without strain, and to 0.01 at each strain of the series. DD-r²SCAN, r²SCAN and HSEsol each moved the atoms again, without strain. Each method has its own lattice and elastic constants, and its cutoff's middle is 510 eV in HSE06, 570 eV in DD-r²SCAN, 570 eV in r²SCAN and 570 eV in HSEsol. DD-r²SCAN is a dielectric-dependent global hybrid on r²SCAN, whose 24.9% of exact exchange is the inverse of r²SCAN's optical permittivity. G₀W₀ gives only the slope of the host's gap, on r²SCAN's orbitals and lattice and among 4×4×4 k-points, and warned that its gap or screening isn't converged. Each relaxed cell was searched for lower electronic states, with an open shell's net spin held. A strained one starts from the unstrained structure and magnetic order, so another form may come lower under strain. Dipoles come from the stress less the perfect supercell's, averaged over the defect's own symmetry. Charged formation energies have Kumagai and Oba's correction, with r²SCAN's static permittivity and its slope in the strain. Their dipoles take the band edge's own slope, in place of the program's estimated offset.", "known_error": "Against measurements, and as a share of their mean size, HSE06 missed the volumes of 12 dopants in Si, Ge, GaAs and diamond by 20% on average, the pressure shifts of 16 levels in Si, Ge, GaAs and InP by 19%, and the traceless dipoles of 6 defects in Si and diamond by 26%, with every clear sign right. Most of those levels' shifts are largely the band's own. No other host was checked, and so no oxide or nitride.", "definitions": "Strain and stress are positive in tension. The conventional cell's a lies along x and its b in the plane of x and y, and tensors are listed as xx, yy, zz, yz, xz and xy. The elastic dipole is minus the formation energy's slope in the strain, with the atoms' chemical potentials fixed. The relaxation volume is that energy's slope in the pressure, where 1 Å³ is 6.24 meV/GPa. It's the crystal's change of volume at a fixed number of sites. An atom's listed neighbours are only its nearest, and may leave out bonds that are over about a tenth longer. A charged defect's values depend on where its electrons go, and have the Fermi level tied to the valence band's top unless they name the conduction band. Where a strain splits either edge, dipoles and slopes take its mean, while the series takes the highest valence state and the lowest conduction one. Under biaxial strain the crystal is a film on the named plane with a free face, and under uniaxial stress a bar along the named direction with free sides, both by linear elasticity. The values hold only for the printed form and its copies under the host's symmetry. Any form on an unlike site or along an unlike bond wasn't strained, though it can lie close in energy and have slopes of the other sign.", "notes": ["At the charge -2: In the search this pair lay above its separated parts at every Fermi level, so it isn't bound, and would last only while they can't move.", "All the methods share a supercell and k-point that needn't have the host's symmetry. Where an unpaired electron has nearly equal orbitals to choose from, that can pick one or turn the dipole.", "r²SCAN has no value for the charge 0, since its spin was shared out differently.", "r²SCAN has no value for the charge -1, since its spin was shared out differently."], "host_crystal": {"space_group": "P4_2/mnm", "a_b_c_Å": {"HSE06": [4.408, 4.408, 2.861], "DD-r²SCAN": [4.369, 4.369, 2.844], "r²SCAN": [4.412, 4.412, 2.87], "HSEsol": [4.372, 4.372, 2.849]}, "volume_per_atom_Å3": {"HSE06": 9.27, "DD-r²SCAN": 9.05, "r²SCAN": 9.31, "HSEsol": 9.08}, "bulk_modulus_GPa": {"HSE06": 244, "DD-r²SCAN": 274, "r²SCAN": 241, "HSEsol": 263}, "elastic_constants_in_HSE06_GPa": {"C11": 330, "C12": 179, "C13": 183, "C33": 603, "C44": 158, "C66": 261}, "band_gap_eV": {"HSE06": 3.85, "DD-r²SCAN": 5.43, "r²SCAN": 2.5, "HSEsol": 4.06}, "gap_under_pressure_meV_per_GPa": {"HSE06": 52.8, "DD-r²SCAN": 52.1, "r²SCAN": 51.4, "HSEsol": 51.9, "G₀W₀": 64.3}, "dipole_to_add_per_unit_charge_for_the_conduction_band_in_HSE06_eV": [11.6, 11.6, 20.1, 0.0, 0.0, 0.0]}, "states": [{"charge": 0, "net_spin_μB": 2, "structure_in_HSE06": {"point_group_within_0.04_Å": "m", "in_words": "One Ga has 6 O at 1.87 to 2.07 Å, and lies 0.19 Å from a site of Ge, which in the perfect crystal has 6 neighbours at a mean 1.89 Å. One Ga has 6 O at 1.88 to 2.06 Å, and lies on a site of Ge, which in the perfect crystal has 6 neighbours at a mean 1.88 Å. The largest moments, in μB, are 0.80 on O and 0.78 on O.", "nearest_atoms_Å": ["Ga 1.22 -1.21 0.71", "Ga -1.22 1.21 -0.71", "O -1.97 1.97 -2.25", "O -1.98 1.98 0.81", "O 2.55 -2.55 0.70", "O 0.25 -1.99 2.19", "O 1.99 -0.25 2.19", "O 0.24 -1.97 -0.78", "O 1.97 -0.24 -0.78", "O -2.42 -0.30 -0.72", "O 0.30 2.42 -0.72", "O -0.24 0.24 0.78", "O -0.21 0.21 -2.21"]}, "Bader_charges_and_volumes_in_HSE06": "Ga +2.08 e and 6.6 Å³; Ga +2.09 e and 6.5 Å³; the perfect host's Ge +2.64 e and 5.9 Å³; the perfect host's O -1.32 e and 11.0 Å³", "elastic_dipole_eV": {"HSE06": [10.8, 10.8, 15.6, 0.4, -0.4, -9.3], "DD-r²SCAN": [12.1, 12.1, 16.7, 0.3, -0.3, -10.7], "HSEsol": [10.7, 10.7, 15.0, 0.4, -0.4, -8.5]}, "relaxation_volume_Å3": {"HSE06": 7.6, "DD-r²SCAN": 7.5, "HSEsol": 6.9}, "slopes_of_the_formation_energy": {"meV_per_%_of_biaxial_strain": {"(0 0 1)": {"HSE06": -121, "DD-r²SCAN": -139, "HSEsol": -122}}, "meV_per_%_of_strain_under_uniaxial_stress": {"[1 0 0]": {"HSE06": -33, "DD-r²SCAN": -36, "HSEsol": -32}}}}, {"charge": -1, "net_spin_μB": 1, "structure_in_HSE06": {"point_group_within_0.04_Å": "m", "in_words": "One Ga has 6 O at 1.88 to 2.02 Å, and lies on a site of Ge, which in the perfect crystal has 6 neighbours at a mean 1.89 Å. One Ga has 6 O at 1.88 to 2.05 Å, and lies on a site of Ge, which in the perfect crystal has 6 neighbours at a mean 1.88 Å. The largest moments, in μB, are 0.79 on O.", "nearest_atoms_Å": ["Ga 1.18 -1.18 0.74", "Ga -1.18 1.18 -0.74", "O 2.51 -2.51 0.74", "O -2.01 2.01 -2.21", "O 0.20 -1.94 -0.73", "O 1.94 -0.20 -0.73", "O -2.00 2.00 0.80", "O 0.21 -1.95 2.22", "O 1.95 -0.21 2.22", "O -0.26 0.26 -2.18", "O -2.49 -0.27 -0.68", "O 0.27 2.49 -0.68", "O -0.27 0.27 0.82"]}, "Bader_charges_and_volumes_in_HSE06": "Ga +2.09 e and 6.5 Å³; Ga +2.09 e and 6.5 Å³", "elastic_dipole_eV": {"HSE06": [9.7, 9.7, 13.8, 0.4, -0.4, -4.3], "DD-r²SCAN": [10.7, 10.7, 14.4, 0.4, -0.4, -4.9], "HSEsol": [9.8, 9.8, 13.1, 0.4, -0.4, -3.9]}, "relaxation_volume_Å3": {"HSE06": 6.7, "DD-r²SCAN": 6.6, "HSEsol": 6.3}, "relaxation_volume_with_the_Fermi_level_at_the_conduction_band_Å3": {"HSE06": -1.7, "DD-r²SCAN": -1.7, "HSEsol": -2.0}, "slopes_of_the_formation_energy": {"meV_per_%_of_biaxial_strain": {"(0 0 1)": {"HSE06": -110, "DD-r²SCAN": -126, "HSEsol": -114}}, "meV_per_%_of_strain_under_uniaxial_stress": {"[1 0 0]": {"HSE06": -30, "DD-r²SCAN": -33, "HSEsol": -30}}}}, {"charge": -2, "net_spin_μB": 0, "structure_in_HSE06": {"point_group_within_0.1_Å": "m", "in_words": "One Ga has 6 O at 1.89 to 1.97 Å, and lies on a site of Ge, which in the perfect crystal has 6 neighbours at a mean 1.89 Å. One Ga has 6 O at 1.91 to 1.99 Å, and lies on a site of Ge, which in the perfect crystal has 6 neighbours at a mean 1.88 Å.", "nearest_atoms_Å": ["Ga 1.09 -1.09 0.71", "Ga -1.09 1.09 -0.71", "O -0.26 0.26 0.77", "O -0.23 0.23 -2.22", "O 0.25 -2.00 2.21", "O 0.24 -1.99 -0.78", "O 1.99 -0.24 -0.78", "O 2.00 -0.25 2.21", "O -1.97 1.97 -2.21", "O -1.99 1.99 0.77", "O -2.49 -0.30 -0.73", "O 0.30 2.49 -0.73", "O 2.50 -2.50 0.71"]}, "Bader_charges_and_volumes_in_HSE06": "Ga +2.09 e and 6.5 Å³; Ga +2.09 e and 6.5 Å³", "elastic_dipole_eV": {"HSE06": [10.6, 10.6, 13.5, 0.2, -0.2, 0.3], "DD-r²SCAN": [11.5, 11.5, 13.8, 0.2, -0.2, 0.3], "r²SCAN": [10.1, 10.1, 12.5, 0.2, -0.2, 0.3], "HSEsol": [10.8, 10.8, 12.9, 0.2, -0.2, 0.3]}, "relaxation_volume_Å3": {"HSE06": 7.2, "DD-r²SCAN": 7.0, "r²SCAN": 7.0, "HSEsol": 6.8}, "relaxation_volume_with_the_Fermi_level_at_the_conduction_band_Å3": {"HSE06": -9.7, "DD-r²SCAN": -9.7, "r²SCAN": -9.5, "HSEsol": -9.8}, "slopes_of_the_formation_energy": {"meV_per_%_of_biaxial_strain": {"(0 0 1)": {"HSE06": -130, "DD-r²SCAN": -146, "r²SCAN": -125, "HSEsol": -137}}, "meV_per_%_of_strain_under_uniaxial_stress": {"[1 0 0]": {"HSE06": -36, "DD-r²SCAN": -38, "r²SCAN": -33, "HSEsol": -36}}}}], "levels": [{"transition": "(0/-1)", "above_the_valence_band_eV": {"HSE06": 0.28, "DD-r²SCAN": 0.93, "HSEsol": 0.19}, "growth_of_its_distance_from_the_valence_band_meV_per_GPa": {"HSE06": -5, "DD-r²SCAN": -5, "HSEsol": -4}, "growth_of_its_distance_from_the_conduction_band_meV_per_GPa": {"HSE06": 58, "DD-r²SCAN": 58, "HSEsol": 56}}, {"transition": "(-1/-2)", "above_the_valence_band_eV": {"HSE06": 0.79, "DD-r²SCAN": 1.47, "HSEsol": 0.72}, "growth_of_its_distance_from_the_valence_band_meV_per_GPa": {"HSE06": 3, "DD-r²SCAN": 2, "HSEsol": 3}, "growth_of_its_distance_from_the_conduction_band_meV_per_GPa": {"HSE06": 50, "DD-r²SCAN": 50, "HSEsol": 49}}], "agreement_of_the_methods": "Each of the defect's volumes and slopes has 3 to 4 methods. Of the 14 that aren't close to zero, they agree on every sign, and their range is a median 11% of the largest size. They agree on the order of the charges' volumes.", "series_in_HSE06": {"hydrostatic_pressure": {"volume_change_%": [-1.5, 0.0, 1.5], "pressure_GPa": [3.84, 0.0, -3.49], "band_gap_eV": [4.052, 3.854, 3.665], "charge_0": {"change_in_formation_energy_meV": [174, 0, -171], "mean_distance_from_Ga_to_its_6_nearest_O_Å": [1.938, 1.948, 1.958]}, "charge_-1": {"change_in_formation_energy_meV": [157, 0, -153], "mean_distance_from_Ga_to_its_6_nearest_O_Å": [1.933, 1.942, 1.953]}, "charge_-2": {"change_in_formation_energy_meV": [170, 0, -166], "mean_distance_from_Ga_to_its_6_nearest_O_Å": [1.935, 1.945, 1.955]}, "(0/-1)_above_the_valence_band_eV": [0.268, 0.285, 0.303], "(-1/-2)_above_the_valence_band_eV": [0.802, 0.79, 0.777]}, "biaxial_strain_on_(0 0 1)": {"strain_%": [-2.0, -1.0, 0.0, 1.0, 2.0], "stress_GPa": [-8.97, -4.23, 0.0, 3.73, 6.98], "volume_change_per_unit_strain": 1.39, "band_gap_eV": [4.126, 3.977, 3.854, 3.756, 3.685], "rise_of_the_valence_top_beyond_its_mean_slope_meV": [-15, -4, 0, -4, -15], "charge_0": {"change_in_formation_energy_meV": [263, 126, 0, -115, -219], "mean_distance_from_Ga_to_its_6_nearest_O_Å": [1.934, 1.941, 1.948, 1.955, 1.962]}, "charge_-1": {"change_in_formation_energy_meV": [252, 119, 0, -104, -195], "mean_distance_from_Ga_to_its_6_nearest_O_Å": [1.927, 1.935, 1.942, 1.95, 1.958]}, "charge_-2": {"change_in_formation_energy_meV": [299, 142, 0, -125, -232], "mean_distance_from_Ga_to_its_6_nearest_O_Å": [1.929, 1.937, 1.945, 1.953, 1.96]}, "(0/-1)_above_the_valence_band_eV": [0.273, 0.277, 0.285, 0.295, 0.308], "(-1/-2)_above_the_valence_band_eV": [0.837, 0.812, 0.79, 0.769, 0.753]}, "uniaxial_stress_along_[1 0 0]": {"strain_%": [-1.0, 0.0, 1.0], "stress_GPa": [-2.19, 0.0, 2.19], "volume_change_per_unit_strain": 0.38, "band_gap_eV": [3.891, 3.854, 3.829], "rise_of_the_valence_top_beyond_its_mean_slope_meV": [-7, 0, -6], "charge_0": {"change_in_formation_energy_meV": [31, 0, -35], "mean_distance_from_Ga_to_its_6_nearest_O_Å": [1.946, 1.948, 1.95]}, "charge_-1": {"change_in_formation_energy_meV": [36, 0, -26], "mean_distance_from_Ga_to_its_6_nearest_O_Å": [1.941, 1.942, 1.945]}, "charge_-2": {"change_in_formation_energy_meV": [49, 0, -26], "mean_distance_from_Ga_to_its_6_nearest_O_Å": [1.943, 1.945, 1.947]}, "(0/-1)_above_the_valence_band_eV": [0.289, 0.285, 0.294], "(-1/-2)_above_the_valence_band_eV": [0.803, 0.79, 0.79]}}, "run_times": ["HSE06 relaxation and search for lower states of the perfect supercell, in the DFT code (144 atoms): 21 s on one H200.", "HSE06 relaxation and search for lower states, in the DFT code, 3 runs (144 atoms): 26 to 32 s each on one H100.", "HSE06 relaxations and searches for lower states under strain of the perfect supercell, in the DFT code, 2 runs (144 atoms): 35 to 42 s each on one H200.", "HSE06 relaxations and searches for lower states under strain of the perfect supercell, in the DFT code (144 atoms): 75 s on one H100.", "HSE06 relaxations and searches for lower states under strain, in the DFT code, 3 runs (144 atoms): 142 to 177 s each on one H100.", "DD-r²SCAN relaxation and search for lower states of the perfect supercell, in the DFT code (144 atoms): 28 s on one H200.", "DD-r²SCAN relaxation and search for lower states, in the DFT code, 3 runs (144 atoms): 34 to 49 s each on one H100.", "r²SCAN relaxation and search for lower states of the perfect supercell, in the DFT code (144 atoms): 155 s on 8 vCPUs (Intel Xeon).", "r²SCAN relaxation and search for lower states, in the DFT code, 3 runs (144 atoms): 131 to 436 s each on 8 vCPUs (AMD EPYC 9755).", "HSEsol relaxation and search for lower states of the perfect supercell, in the DFT code (144 atoms): 31 s on one H200.", "HSEsol relaxation and search for lower states, in the DFT code, 3 runs (144 atoms): 34 to 42 s each on one H100."]}